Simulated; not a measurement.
{"series": "Core-level shifts of Ca in β-Ga₂O₃", "what_changes": "its site, its partner and the charge", "about": "These values are gathered from the members' own records, and the series may have further members that aren't given here. A pair of members is compared in the methods that have both. The methods disagree on it if two put it in opposite orders, each by more than any stated margin, and it's otherwise too close to tell if one is within that margin. Signs are counted likewise. A percentage is null where the mean size is within the margin. Agreement between methods doesn't show that they're right.", "quantities": [{"quantity": "its Ca 2p shift, against the line of Ca_Ga(-1) in the same crystal, in eV", "methods_and_checks": ["Each is a ΔSCF shift in VASP, with a whole core hole, on r²SCAN's structure in a cell of 170 sites, and is positive for a higher binding energy. A small v is a vacancy. This method missed its lab check: r²SCAN's shifts of hosts' atoms were a mean 56% off those measured for the same bonds at surfaces, at interfaces and in films, mostly too large at charged defects and too small at neutral ones, and its shifts of guests were 89% off. That of Si–H in silicon had the wrong sign, and no metal's line was checked."], "members": [{"member": "Al_Ga–Ca_Ga(-1)", "note": "The Ca has 6 O at 2.16 to 2.32 Å. The site of Ga that holds Ca is of kind 2 of 2, which has 6 O at 1.94 to 2.07 Å in the perfect crystal. The site of Ga that holds Al is of kind 2 of 2, which has 6 O at 1.94 to 2.07 Å in the perfect crystal.", "r²SCAN": 0.01, "HSE06": 0.01, "PBEsol": 0.01}, {"member": "Be_Ga–Ca_Ga(0)", "note": "The Ca has 6 O at 2.15 to 2.43 Å. The site of Ga that holds Be is of kind 1 of 2, which has 4 O at 1.84 to 1.87 Å in the perfect crystal. The site of Ga that holds Ca is of kind 2 of 2, which has 6 O at 1.94 to 2.08 Å in the perfect crystal.", "r²SCAN": 1.07, "HSE06": 1.11, "PBEsol": 1.0}, {"member": "Ca_Ga–Cl_O(0)", "note": "The Ca has 5 O at 2.12 to 2.30 Å and 1 Cl at 2.55 Å. The site of Ga that holds Ca is of kind 2 of 2, which has 6 O at 1.94 to 2.07 Å in the perfect crystal. The site of O that holds Cl is of kind 3 of 3, which has 3 Ga at 1.84 to 1.94 Å in the perfect crystal.", "r²SCAN": 0.56, "HSE06": 0.57, "PBEsol": 0.53}, {"member": "Ca_Ga–F_O(0)", "note": "The Ca has 5 O at 2.15 to 2.31 Å and 1 F at 2.25 Å. The site of O that holds F is of kind 3 of 3, which has 3 Ga at 1.84 to 1.94 Å in the perfect crystal. The site of Ga that holds Ca is of kind 2 of 2, which has 6 O at 1.94 to 2.07 Å in the perfect crystal.", "r²SCAN": 0.86, "HSE06": 0.88, "PBEsol": 0.82}, {"member": "Ca_Ga–Ga_i(+2)", "note": "The Ca has 7 O at 2.05 to 2.59 Å. The empty site of Ga is of kind 1 of 2, which has 4 O at 1.84 to 1.87 Å in the perfect crystal. The site of Ga that holds Ca is of kind 2 of 2, which has 6 O at 1.94 to 2.07 Å in the perfect crystal.", "r²SCAN": 1.56, "HSE06": 1.62, "PBEsol": 1.47}, {"member": "Ca_Ga–Ga_i(0)", "note": "The Ca has 6 O at 2.17 to 2.32 Å. The site of Ga that holds Ca is of kind 2 of 2, which has 6 O at 1.94 to 2.07 Å in the perfect crystal.", "r²SCAN": 0.58, "HSE06": 0.58, "PBEsol": 0.57}, {"member": "Ca_Ga–Ge_Ga(0)", "note": "The Ca has 6 O at 2.20 to 2.31 Å. The site of Ga that holds Ca is of kind 2 of 2, which has 6 O at 1.94 to 2.07 Å in the perfect crystal. The site of Ga that holds Ge is of kind 1 of 2, which has 4 O at 1.84 to 1.87 Å in the perfect crystal.", "r²SCAN": 0.48, "HSE06": 0.48, "PBEsol": 0.47}, {"member": "Ca_Ga–H_i(0)", "note": "The Ca has 6 O at 2.15 to 2.32 Å. The site of Ga that holds Ca is of kind 2 of 2, which has 6 O at 1.94 to 2.07 Å in the perfect crystal.", "r²SCAN": 0.79, "HSE06": 0.81, "PBEsol": 0.76}, {"member": "Ca_Ga–Hf_Ga(0)", "note": "The Ca has 6 O at 2.16 to 2.35 Å. The site of Ga that holds Ca is of kind 2 of 2, which has 6 O at 1.94 to 2.07 Å in the perfect crystal. The site of Ga that holds Hf is of kind 2 of 2, which has 6 O at 1.94 to 2.07 Å in the perfect crystal.", "r²SCAN": 0.49, "HSE06": 0.5, "PBEsol": 0.48}, {"member": "Ca_Ga–In_Ga(-1)", "note": "The Ca has 6 O at 2.16 to 2.33 Å. The site of Ga that holds Ca is of kind 2 of 2, which has 6 O at 1.94 to 2.07 Å in the perfect crystal. The site of Ga that holds In is of kind 2 of 2, which has 6 O at 1.94 to 2.07 Å in the perfect crystal.", "r²SCAN": 0.03, "HSE06": 0.04, "PBEsol": 0.03}, {"member": "Ca_Ga–Li_Ga(-1)", "note": "The Ca has 7 O at 2.16 to 2.89 Å. The site of Ga that holds Li is of kind 1 of 2, which has 4 O at 1.84 to 1.87 Å in the perfect crystal. The site of Ga that holds Ca is of kind 2 of 2, which has 6 O at 1.94 to 2.07 Å in the perfect crystal.", "r²SCAN": 0.89, "HSE06": 0.94, "PBEsol": 0.81}, {"member": "Ca_Ga–Li_i(0)", "note": "The Ca has 6 O at 2.16 to 2.33 Å. The site of Ga that holds Ca is of kind 2 of 2, which has 6 O at 1.94 to 2.07 Å in the perfect crystal.", "r²SCAN": 0.47, "HSE06": 0.47, "PBEsol": 0.46}, {"member": "Ca_Ga–Si_Ga(0)", "note": "The Ca has 6 O at 2.20 to 2.30 Å. The site of Ga that holds Ca is of kind 2 of 2, which has 6 O at 1.94 to 2.07 Å in the perfect crystal. The site of Ga that holds Si is of kind 1 of 2, which has 4 O at 1.84 to 1.87 Å in the perfect crystal.", "r²SCAN": 0.57, "HSE06": 0.58, "PBEsol": 0.55}, {"member": "Ca_Ga–Sn_Ga(0)", "note": "The Ca has 6 O at 2.14 to 2.35 Å. The site of Ga that holds Ca is of kind 2 of 2, which has 6 O at 1.94 to 2.07 Å in the perfect crystal. The site of Ga that holds Sn is of kind 2 of 2, which has 6 O at 1.94 to 2.07 Å in the perfect crystal.", "r²SCAN": 0.44, "HSE06": 0.45, "PBEsol": 0.42}, {"member": "Ca_Ga–Ti_Ga(0)", "note": "The Ca has 6 O at 2.15 to 2.35 Å. The site of Ga that holds Ca is of kind 2 of 2, which has 6 O at 1.94 to 2.07 Å in the perfect crystal. The site of Ga that holds Ti is of kind 2 of 2, which has 6 O at 1.94 to 2.07 Å in the perfect crystal.", "r²SCAN": 0.58, "HSE06": 0.59, "PBEsol": 0.56}, {"member": "Ca_Ga–Zr_Ga(0)", "note": "The Ca has 6 O at 2.16 to 2.35 Å. The site of Ga that holds Ca is of kind 2 of 2, which has 6 O at 1.94 to 2.07 Å in the perfect crystal. The site of Ga that holds Zr is of kind 2 of 2, which has 6 O at 1.94 to 2.07 Å in the perfect crystal.", "r²SCAN": 0.5, "HSE06": 0.5, "PBEsol": 0.49}, {"member": "Ca_Ga–v_O(+1)", "note": "The Ca has 5 O at 2.15 to 2.40 Å. The empty site of Ga is of kind 1 of 2, which has 4 O at 1.84 to 1.87 Å in the perfect crystal. The empty site of O is of kind 3 of 3, which has 3 Ga at 1.84 to 1.94 Å in the perfect crystal. The site of Ga that holds Ca is of kind 2 of 2, which has 6 O at 1.94 to 2.07 Å in the perfect crystal.", "r²SCAN": 1.8, "HSE06": 1.87, "PBEsol": 1.71}, {"member": "Ca_Ga–v_O(-1)", "note": "The Ca has 5 O at 2.20 to 2.29 Å. The empty site of O is of kind 2 of 3, which has 3 Ga at 1.84 to 1.94 Å in the perfect crystal. The site of Ga that holds Ca is of kind 2 of 2, which has 6 O at 1.94 to 2.07 Å in the perfect crystal.", "r²SCAN": 0.59, "HSE06": 0.61, "PBEsol": 0.55}], "agreement": {"margin": 0.1, "all methods": {"on_each_member's_sign": {"agree": 16, "disagree": 0, "too_close_to_tell": 2}, "on_each_pair's_order": {"agree": 110, "disagree": 0, "too_close_to_tell": 43}}, "HSE06 against r²SCAN": {"on_each_member's_sign": {"agree": 16, "disagree": 0, "too_close_to_tell": 2}, "on_each_pair's_order": {"agree": 113, "disagree": 0, "too_close_to_tell": 40}, "mean_difference": 0.0189, "mean_absolute_difference_as_percent_of_the_mean_size": 2.8, "mean_absolute_difference_in_changes_between_members_as_percent_of_their_mean_size": 4.8}, "PBEsol against r²SCAN": {"on_each_member's_sign": {"agree": 16, "disagree": 0, "too_close_to_tell": 2}, "on_each_pair's_order": {"agree": 110, "disagree": 0, "too_close_to_tell": 43}, "mean_difference": -0.0322, "mean_absolute_difference_as_percent_of_the_mean_size": 4.7, "mean_absolute_difference_in_changes_between_members_as_percent_of_their_mean_size": 7.0}}}]}